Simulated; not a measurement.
{"formula": "Mg3AlSb3", "space_group": "Pnma", "property": "Bader charges", "method": {"name": "r²SCAN, with Bader's analysis of the density", "program": "our DFT code", "known_error": "In our tests on over 100 crystals, our DFT code's and VASP's mean charges of an element differed by 0.01 e in the median, and by about 0.3 e at most, in perchlorates, where our DFT code's match a calculation with all the electrons."}, "notes": ["Sites are numbered by element in the order of the structure's list, and are given only where an element's atoms differ by 0.05 e or more.", "A Bader charge is not an oxidation state: in a salt it's usually smaller, and in an alloy it also counts how the atoms share the space.", "Our own script averages the atoms' charges, and gives any maximum of the density on a bond between two like atoms of a non-metal or metalloid to those atoms.", "The values leave out spin–orbit coupling."], "caution": "The crystal's structure or ground state is in some doubt; see the notes after the results.", "structure": {"cell": {"a": 11.888, "b": 4.241, "c": 13.868}, "sites": [["Mg", "4c", 0.0563, 0.25, 0.1028], ["Mg", "4c", 0.2605, 0.25, 0.2839], ["Mg", "4c", 0.3363, 0.25, 0.0033], ["Al", "4c", 0.0621, 0.25, 0.7044], ["Sb", "4c", 0.0446, 0.25, 0.3692], ["Sb", "4c", 0.116, 0.25, 0.8931], ["Sb", "4c", 0.2686, 0.25, 0.6259]], "relaxed_in": "r²SCAN", "starting_structure": "a guess, made by putting other elements into another crystal's structure, and relaxing or resizing it with learned potentials"}, "values": {"mean_charges_e": {"Mg": 1.59, "Al": 1.66, "Sb": -2.14}, "charges_of_unlike_sites_e": {"Sb1": -2.07, "Sb2": -2.2, "Sb3": -2.16}, "mean_basin_volumes_Å3": {"Mg": 7.4, "Al": 10.2, "Sb": 47.5}}, "ground_state": {"method": "r²SCAN", "program": "our DFT code", "energy_above_hull_meV_per_atom": 104, "magnetic_order": "none"}, "notes_on_the_results": {"notes": ["The remaining notes are on the crystal's structure and ground state.", "The ground state's band edges weren't searched for again with spin–orbit coupling, so its gap with that may be too wide.", "In r²SCAN, a gap as narrow as this crystal's is often half the real one, or less."]}, "run_times": {"this_property": ["Our DFT code, r²SCAN single point with Bader charges (28 atoms, 56 k-points): 43 s on 16 vCPUs (Intel Xeon)."]}}